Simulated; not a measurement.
{"formula": "Bi3InMo2O12", "space_group": "C2/c", "property": "phonon spectrum", "method": {"name": "harmonic phonons by finite displacements in r²SCAN", "program": "The DFT code for the forces and phonopy 4.13 for the interpolation, with our own scripts for the force constants and sums", "known_error": "In our tests of r²SCAN on insulators without moments, the highest optical frequency at Γ, without any longitudinal shift, was typically 1.3% from the measured one (91 crystals) and the entropy at 298 K 1.2% (62), with nine in ten within about 6 and 4%, but one soft polar mode was 30% too low."}, "notes": ["The force constants are from frozen waves at 6 distinct wavevectors, on a superlattice that is at least 10 Å across.", "The LO–TO splitting is from Born charges and ε∞ found by perturbation theory with r²SCAN.", "The optical frequencies at Γ are without the shift of the longitudinal modes.", "The sums over the modes are given whether or not the crystal survives to each temperature, and leave out anharmonicity and thermal expansion.", "An instability between the calculated wavevectors could be missed, as could a weak one to a uniform strain.", "The Debye temperature is that of a Debye spectrum with the same mean frequency, and can lie far from the usual one, which rests on the sound waves.", "The dispersion's lines are in the reciprocal axes of the conventional cell, and run from Γ up to the wave that doubles the primitive cell. A point with * is interpolated, which is least sure for the lowest branches, and can make a real mode imaginary. At ζ = 0 the longitudinal modes have their shift for that direction. Only the lowest and the highest modes are listed, and … stands for the rest.", "Wavevectors q are in the reciprocal axes of the conventional cell.", "The vibrations are calculated without spin–orbit coupling, which can shift them with such heavy atoms.", "The remaining notes are on the crystal's structure and ground state.", "With spin–orbit coupling a gap in r²SCAN is usually too narrow, so it needn't be nearer the real one than the gap without."], "caution": "The crystal's structure or ground state is in some doubt; see the notes after the results.", "structure": {"cell": {"a": 17.058, "b": 11.62, "c": 5.37, "beta": 104.87}, "sites": [["Bi", "4e", 0, 0.1601, 0.25], ["Bi", "8f", 0.1563, 0.3822, 0.4352], ["In", "4e", 0, 0.5937, 0.25], ["Mo", "8f", 0.1683, 0.1276, 0.9274], ["O", "8f", 0.0516, 0.2921, 0.5255], ["O", "8f", 0.0854, 0.477, 0.0869], ["O", "8f", 0.0957, 0.0428, 0.7197], ["O", "8f", 0.1159, 0.2146, 0.118], ["O", "8f", 0.2163, 0.2126, 0.7381], ["O", "8f", 0.2466, 0.045, 0.1326]], "relaxed_in": "r²SCAN", "starting_structure": "a guess, made by putting other elements into another crystal's structure, and relaxing or resizing it with learned potentials"}, "values": {"has_imaginary_modes": false, "highest_frequency_cm-1": 914, "optical_frequencies_at_gamma_cm-1": [46, 61, 63, 64, 68, 70, 72, 73, 76, 83, 83, 86, 88, 89, 89, 94, 100, 102, 102, 106, 110, 117, 117, 119, 125, 129, 130, 136, 143, 146, 154, 154, 156, 156, 172, 175, 179, 187, 192, 195, 196, 203, 206, 206, 212, 213, 226, 238, 242, 244, 269, 270, 282, 296, 299, 300, 304, 306, 312, 322, 336, 337, 341, 344, 355, 356, 358, 359, 364, 369, 371, 375, 380, 386, 388, 388, 427, 429, 448, 459, 461, 471, 499, 518, 525, 559, 561, 585, 604, 690, 715, 729, 743, 774, 778, 782, 806, 817, 831, 836, 876, 897, 903, 904, 907], "highest_longitudinal_frequency_at_gamma_cm-1": 914, "frequencies_at_zone_boundary_cm-1": {"q = (1/2, 1/2, 0)": [26, 35, 38, 46, 47, 56, 66, 67, 71, 75, 77, 77, 80, 85, 87, 88, 94, 96, 97, 98, 104, 107, 108, 114, 115, 117, 117, 126, 126, 138, 141, 141, 149, 150, 158, 165, 167, 171, 171, 182, 185, 189, 199, 199, 203, 207, 212, 213, 221, 224, 240, 246, 249, 263, 266, 286, 286, 295, 298, 306, 310, 315, 327, 328, 333, 338, 346, 346, 352, 361, 365, 366, 371, 375, 376, 382, 383, 387, 394, 428, 438, 461, 464, 470, 499, 511, 518, 529, 555, 564, 589, 607, 691, 715, 734, 741, 781, 784, 798, 801, 826, 829, 870, 882, 897, 903, 905, 910], "q = (1, 0, 0)": [35, 37, 41, 42, 49, 53, 63, 65, 68, 72, 76, 78, 83, 87, 89, 89, 96, 97, 102, 104, 106, 108, 109, 110, 114, 116, 122, 127, 131, 135, 138, 145, 150, 153, 158, 168, 170, 174, 178, 180, 183, 191, 191, 197, 200, 204, 206, 209, 224, 230, 239, 244, 248, 266, 268, 272, 293, 295, 296, 299, 309, 316, 316, 330, 333, 341, 343, 347, 348, 363, 368, 370, 372, 377, 377, 380, 383, 386, 394, 433, 440, 463, 466, 471, 498, 518, 524, 528, 553, 565, 583, 608, 696, 719, 735, 736, 773, 777, 788, 799, 835, 835, 865, 894, 897, 905, 906, 909], "q = (0, 0, 1/2)": [47, 47, 59, 59, 63, 63, 71, 71, 75, 75, 78, 78, 86, 86, 90, 90, 94, 94, 102, 102, 105, 105, 108, 108, 117, 117, 122, 122, 131, 131, 139, 139, 158, 158, 164, 164, 170, 170, 179, 179, 185, 185, 188, 188, 198, 198, 203, 203, 220, 220, 237, 237, 279, 279, 293, 293, 304, 304, 311, 311, 322, 322, 327, 327, 339, 339, 351, 351, 358, 358, 364, 364, 372, 372, 380, 380, 393, 393, 409, 409, 436, 436, 455, 455, 498, 498, 510, 510, 558, 558, 587, 587, 714, 714, 738, 738, 780, 780, 821, 821, 829, 829, 841, 841, 901, 901, 909, 909], "q = (1/2, 1/2, 1/2)": [50, 53, 56, 59, 65, 68, 71, 73, 74, 76, 78, 82, 83, 84, 90, 93, 94, 97, 98, 103, 105, 106, 109, 111, 112, 118, 118, 121, 125, 133, 142, 143, 159, 162, 163, 167, 171, 176, 176, 178, 182, 183, 185, 190, 201, 205, 210, 215, 217, 230, 238, 246, 273, 277, 286, 296, 298, 304, 306, 312, 318, 321, 323, 327, 333, 340, 342, 352, 354, 357, 366, 368, 370, 375, 376, 389, 392, 394, 404, 408, 435, 440, 456, 460, 499, 503, 506, 516, 558, 559, 583, 589, 699, 719, 733, 758, 781, 784, 811, 823, 825, 832, 838, 842, 901, 905, 905, 910], "q = (1, 0, 1/2)": [51, 51, 59, 59, 64, 64, 76, 76, 77, 77, 79, 79, 84, 84, 93, 93, 94, 94, 100, 100, 105, 105, 108, 108, 118, 118, 122, 122, 123, 123, 142, 142, 162, 162, 167, 167, 173, 173, 181, 181, 186, 186, 191, 191, 199, 199, 216, 216, 226, 226, 249, 249, 268, 268, 294, 294, 297, 297, 311, 311, 316, 316, 323, 323, 330, 330, 341, 341, 362, 362, 367, 367, 369, 369, 381, 381, 395, 395, 403, 403, 439, 439, 462, 462, 503, 503, 511, 511, 559, 559, 584, 584, 701, 701, 761, 761, 781, 781, 811, 811, 831, 831, 839, 839, 903, 903, 907, 907]}, "dispersion_cm-1": {"(ζ, 0, 0)": {"ζ = 0": [0, 0, 0, 46, 61, 64, 65, 69, 72, 73, 76, 77, 83, 83, 86, 88, 89, "…", 893, 902, 903, 904, 907], "ζ = 1/2*": [20, 21, 40, 44, 54, 56, 63, 65, 70, 72, 78, 80, 81, 84, 87, "…", 893, 898, 904, 906, 907], "ζ = 1": [35, 37, 41, 42, 49, 53, 63, 65, 68, 71, 76, 78, 83, 87, 89, "…", 894, 897, 905, 906, 909]}, "(0, ζ, 0)": {"ζ = 0": [0, 0, 0, 46, 61, 63, 64, 68, 70, 72, 75, 76, 83, 86, 87, 89, 89, "…", 876, 897, 903, 904, 910], "ζ = 1/2*": [27, 30, 41, 41, 52, 54, 67, 68, 69, 74, 75, 77, 79, 85, 86, "…", 882, 897, 903, 905, 911], "ζ = 1": [35, 37, 41, 42, 49, 53, 63, 65, 68, 71, 76, 78, 83, 87, 89, "…", 894, 897, 905, 906, 909]}, "(0, 0, ζ)": {"ζ = 0": [0, 0, 0, 46, 61, 64, 65, 70, 72, 73, 76, 80, 83, 83, 88, 89, 89, "…", 876, 903, 904, 907, 912], "ζ = 1/4*": [22, 26, 51, 51, 60, 67, 67, 68, 72, 74, 76, 79, 81, 83, 89, "…", 867, 898, 902, 909, 913], "ζ = 1/2": [47, 47, 59, 59, 63, 63, 71, 71, 75, 75, 78, 78, 86, 86, 90, 90, 94, 94, 101, 101, 105, 105, 108, 108, 117, 117, 122, 122, 131, 131, "…", 821, 821, 829, 829, 841, 841, 901, 901, 909, 909]}}, "density_of_states": {"bin_width_cm-1": 50, "percent_of_modes": [3, 15, 12, 11, 7, 5, 9, 10, 3, 4, 3, 3, 0, 1, 2, 3, 4, 2, 3]}, "mean_frequency_cm-1": 329, "mean_frequency_by_element_cm-1": {"Bi": 102, "In": 165, "Mo": 281, "O": 407}, "debye_temperature_of_the_mean_frequency_K": 630, "widest_gap_cm-1": 79, "branch_groups": [{"branches": 90, "range_cm-1": [0, 566], "kinetic_energy_percent": {"O": 63, "Bi": 20, "Mo": 11}}, {"branches": 2, "range_cm-1": [580, 610], "kinetic_energy_percent": {"O": 97}}, {"branches": 16, "range_cm-1": [689, 914], "kinetic_energy_percent": {"O": 84, "Mo": 16}}], "zero_point_energy_meV_per_atom": 61.1, "vibrational_free_energy_meV_per_atom": {"50 K": 61, "100 K": 58, "200 K": 45, "298 K": 23, "600 K": -79, "1000 K": -270}, "vibrational_entropy_J_per_K_mol_atoms": {"50 K": 2.7, "100 K": 7.9, "200 K": 17.2, "298 K": 24.4, "600 K": 39.5, "1000 K": 51.7}, "isochoric_heat_capacity_J_per_K_mol_atoms": {"50 K": 5.0, "100 K": 10.3, "200 K": 16.5, "298 K": 19.6, "600 K": 23.2, "1000 K": 24.3}, "isochoric_specific_heat_at_298_K_J_per_g_K": 0.314, "mean_on_site_force_constant_N_per_m": {"Bi": 184, "In": 234, "Mo": 890, "O": 208}, "rms_displacement_along_one_axis_at_298_K_Å": {"Bi": 0.087, "In": 0.08, "Mo": 0.088, "O": 0.109}, "rms_displacement_along_one_axis_at_0_K_Å": {"Bi": 0.032, "In": 0.034, "Mo": 0.037, "O": 0.063}, "rms_displacement_by_axis_at_298_K_Å": {"Bi": {"a": 0.085, "b": 0.088, "c": 0.087}, "In": {"a": 0.08, "b": 0.088, "c": 0.069}, "Mo": {"a": 0.081, "b": 0.097, "c": 0.083}, "O": {"a": 0.108, "b": 0.11, "c": 0.108}}}, "ground_state": {"method": "r²SCAN", "program": "dft", "energy_above_hull_meV_per_atom": 0, "magnetic_order": "none"}, "notes_on_the_results": {"notes": ["The zone's boundary is listed only where a wave doubles the cell. The softest mode there has 66% of its kinetic energy on Bi, 13% on O and 11% on In.", "The remaining notes are on the crystal's structure and ground state.", "The ground state's band edges weren't searched for again with spin–orbit coupling, so its gap with that may be too wide.", "Without spin–orbit coupling, a wide gap in r²SCAN of an oxide of Bi is typically within about 10% of the measured edge of absorption."]}, "run_times": {"this_property": ["r²SCAN single point, 247 runs: from 25 s (36 atoms, 64 k-points) to 5.0 min (72 atoms, 32 k-points) on 16 vCPUs, summing to 7.8 h.", "r²SCAN DFPT permittivity and Born charges with their ground state (36 atoms, 24 k-points, further k-points of its own for the field's response): 33 s on 16 vCPUs (AMD EPYC).", "phonopy, phonon spectrum and thermal properties from given force constants (36 atoms): 10 s on 4 vCPUs (AMD EPYC).", "phonopy, phonon density of states from given force constants (36 atoms): 4 s on 4 vCPUs (AMD EPYC).", "phonopy, phonon dispersion from given force constants (36 atoms): 2 s on 4 vCPUs (AMD EPYC).", "Together these used 125 vCPU-hours."]}}